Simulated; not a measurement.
{"formula": "Sc7Au2S2", "space_group": "Imm2", "property": "Bader charges", "method": {"name": "r²SCAN, with Bader's analysis of the density", "program": "our DFT code", "known_error": "In our tests on over 100 crystals, our DFT code's and VASP's mean charges of an element differed by 0.01 e in the median, and by about 0.3 e at most, in perchlorates, where our DFT code's match a calculation with all the electrons."}, "notes": ["Sites are numbered by element in the order of the structure's list, and are given only where an element's atoms differ by 0.05 e or more.", "A Bader charge is not an oxidation state: in a salt it's usually smaller, and in an alloy it also counts how the atoms share the space.", "Our own script averages the atoms' charges, and gives any maximum of the density on a bond between two like atoms of a non-metal or metalloid to those atoms.", "Electrons between the atoms, as in an electride, count as an atom's unless the density has a maximum there.", "The values leave out spin–orbit coupling.", "The remaining notes are on the crystal's structure and ground state.", "r²SCAN can give a metal moments that are too large, or that the real one lacks, and can choose the wrong order."], "structure": {"cell": {"a": 3.68, "b": 13.841, "c": 8.745}, "sites": [["Sc", "2a", 0, 0, 0], ["Sc", "4d", 0, 0.1098, 0.4], ["Sc", "4d", 0, 0.3214, 0.6195], ["Sc", "4d", 0, 0.3719, 0.2403], ["Au", "4d", 0, 0.236, 0.9147], ["S", "2a", 0, 0, 0.6526], ["S", "2b", 0, 0.5, 0.743]], "relaxed_in": "r²SCAN", "starting_structure": "a guess, made by putting other elements into a structure that a learned potential had relaxed, and scaling its cell"}, "values": {"mean_charges_e": {"Sc": 1.36, "Au": -2.93, "S": -1.76}, "charges_of_unlike_sites_e": {"Sc1": 1.14, "Sc2": 1.39, "Sc3": 1.39, "Sc4": 1.41, "S1": -1.72, "S2": -1.8}, "mean_basin_volumes_Å3": {"Sc": 13.4, "Au": 37.2, "S": 26.5}, "electrons_outside_the_atoms_per_formula_unit": 0.14}, "ground_state": {"method": "r²SCAN", "program": "our DFT code", "energy_above_hull_meV_per_atom": 70, "magnetic_order": "ferromagnetic"}, "notes_on_the_results": {"notes": ["The density has maxima away from the nuclei, whose 0.14 electrons per formula unit belong to no atom."]}, "run_times": {"this_property": ["Our DFT code, r²SCAN single point with Bader charges (11 atoms, 432 k-points, spin-polarised): 43 s on 16 vCPUs (AMD EPYC)."]}}